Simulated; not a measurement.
{"material": "Fm-3m Ni(111) on P6₃/mmc InGaO₃(0001)", "family": "metals on semiconductors and insulators", "design": {"substrate": "InGaO3", "film": "Ni", "fit": 1}, "method": "One abrupt interface between two stoichiometric slabs in vacuum, at 0 K, with the film strained to the substrate. Indices are on the axes of each space group's standard setting. Each crystal was relaxed beforehand in r²SCAN+rVV10 in VASP. The learned potential PET-MAD ranked its faces and endings, and with D3 chose the arrangement, and but for magnetic metals and some other magnets set the film's thinning and inner displacements and each slab's far face, which DFT holds as they are. r²SCAN+rVV10 in our DFT code (PAW, 480 eV, dipole correction) relaxed up to 6 Å on each side of the interface, and the same atoms of each slab alone, for up to three pairs of endings. The values are those of the pair with the highest work of separation less the cost of its two cuts, which is the potential's less what the bare slabs gain in DFT. Band edges are those of the unstrained bulk crystals in HSE06, plus any spin–orbit shift from r²SCAN in VASP, lined up by the atoms' potentials in each slab's middle, and followed to the interface along any field there.", "check_against_measurements": {"summary": "The barriers were compared with published measurements on 249 pairs, whatever face was measured and with a pair's two barriers related by its measured gap, and were 0.45 eV off for electrons and 0.53 for holes (root mean square), with the largest misses on wide gaps. Their differences between two substrates under one metal beat predicting none, though for electrons only narrowly without the gaps of over 5 eV, but those between two metals on one substrate didn't: they were 0.44 eV off against 0.38, though 70% of those measured at 0.2 eV or more had the right sign. The works were compared with those of 62 pairs, mostly from liquid drops on ceramics or glass and then raised by 28% (the median by which the solid metals' calculated surface energies exceed their liquids' measured surface tensions), and were 0.76 J/m² too high on average, most of all on nitrides, SiC and diamond, and their differences were worse than predicting none (1.04 against 0.54 J/m²). The dipole is unchecked. Where two metals' barriers were calculated to differ by 0.65 eV or more, the measured difference was typically a third of that, so a ranking of metals is the calculation's, and may not hold in real contacts. The 25 electron barriers that were calculated at 0.6 eV or less, with 1.5 eV or more for holes, were 0.5 eV too low on average. About a fifth of the library was added after this comparison: most of its magnets, ordered alloys and semimetals, every crystal of over 24 atoms, and those with Pr, Nd or a noble gas. Eleven electron barriers with those metals, seven of them Cr's, were then 0.77 eV off, or 0.43 without Cr on BN, which was 2.2 eV too low. Three more were stopped unfinished.", "properties": {"electron barrier": {"bar": "missed, with an error in a change of substrate of 0.63 eV, against a bar of 0.40 and 1.31 for predicting no change", "least_change_taken_as_resolved": "0.65 eV"}, "hole barrier": {"bar": "missed, with an error in a change of substrate of 0.80 eV, against a bar of 0.40 and 1.71 for predicting no change", "least_change_taken_as_resolved": "0.8 eV"}}, "failed": {"a barrier's change between two metals on one substrate": "an error of 0.44 eV, against a bar of 0.40 and 0.38 for predicting no change", "work of separation": "an error in a change of 1.04 J/m², against a bar of 0.45 and 0.54 for predicting no change"}}, "known_limit": "Against measurements of liquid metals on crystals with a gap, this method's works of separation did worse than predicting no change. They are those of ideal, clean faces, and can be many times the measured ones, above all on diamond, SiC and nitrides.", "warnings": ["Nothing tests how far the two crystals would react in time, or whether this interface could be grown. Other faces, endings or oxygen contents can give very different values."], "caution": "Some of these results are doubtful; see the notes after them.", "substrate": {"formula": "InGaO3", "space_group": "P6_3/mmc", "lattice_lengths_A": [3.322, 3.322, 12.027], "face": "(0001)", "cells_in_the_ending": 2, "outer_planes_before_relaxing": "GaO, O₂ at 2.0 Å", "on_the_relaxed_bare_face": "each element's outermost atom lies at a depth of 0.0 Å for O, 0.7 Å for Ga and 3.5 Å for In", "hse06_gap_eV": 3.3, "r2scan_rvv10_gap_without_spin_orbit_coupling_eV": 2.19, "spin_orbit_coupling_included": true, "bare_ionisation_energy_eV": 8.01, "bare_electron_affinity_eV": 4.71}, "film": {"formula": "Ni", "space_group": "Fm-3m", "lattice_lengths_A": [3.469, 3.469, 3.469], "face": "(111)", "cells_in_the_ending": 1, "outer_planes_before_relaxing": "Ni, Ni at 2.0 Å", "note": "The lattice lengths are the unstrained crystal's, and the bare levels the strained film's.", "bare_work_function_eV": 4.86}, "fit": "7 cells of Ni(111) on 4 of InGaO₃(0001), with [3-1-2] along [11-20], in 38.2 Å² and 102 atoms; the film is strained by +2.4% and +2.4% in the plane and −2.6% along its normal", "values": {"electron_barrier_eV": 1.1, "hole_barrier_eV": 2.2, "work_of_separation_J_per_m2": 1.3, "shortest_distance_across_A": 1.85, "interface_dipole_eV": -0.95}, "standard_errors": {}, "definitions": {"electron_barrier_eV": "The substrate's conduction edge less the Fermi level.", "hole_barrier_eV": "The Fermi level less the substrate's valence edge.", "work_of_separation_J_per_m2": "The energy to part the interface into two relaxed slabs, with the film still strained.", "shortest_distance_across_A": "The shortest distance between an atom of the substrate and one of the film.", "interface_dipole_eV": "How far joining raises the film's levels against the substrate's, from where a common vacuum level puts them."}, "search": ["the learned potential PET-MAD, with D3's dispersion, relaxed 32 placings, and has a work of separation of 1.47 J/m² for this one", "InGaO₃(0001) is made neutral by a partly filled outer plane, and ends, before relaxing and in 2 cells of its face, in GaO, O₂ at 2.0 Å", "in the search, ferromagnetic Ni kept its bulk's structure throughout"], "other_endings": [], "bonding": "shortest distance across 1.85 Å (Ni–O, the film's atom first); contacts within 1.17 times their covalent radii and 0.7 Å of both atoms' shortest: Ni–O 13.1 per nm² at 1.85–2.02 Å, Ni–Ga 15.7 per nm² at 2.37–2.67 Å", "structure": {"cell_A": [[-6.643, 0.0, 0.0], [3.322, -5.753, 0.0], [0.0, 0.0, 44.8]], "symbols": "Ga O O O In In O O Ga O Ga O O O In In O O Ga O Ga O O O In In O O O Ga Ga O O O In In O O Ga O Ga O O O In In O O Ga O Ga O O O In In O O O Ga Ni Ni Ni Ni Ni Ni Ni Ni Ni Ni Ni Ni Ni Ni Ni Ni Ni Ni Ni Ni Ni Ni Ni Ni Ni Ni Ni Ni Ni Ni Ni Ni Ni Ni Ni Ni Ni Ni Ni Ni Ni Ni", "substrate_atoms": 60, "positions_from_the_learned_potential_A": [[-1.29, -4.58, 7.99], [-2.06, -3.11, 7.29], [-0.04, -1.94, 9.85], [-1.62, -4.77, 9.77], [1.62, -2.9, 10.81], [-1.63, -2.86, 10.96], [-1.67, -0.96, 11.97], [-3.31, -3.83, 11.89], [-1.66, -0.96, 13.89], [1.66, -2.88, 13.89], [-3.32, -3.84, 13.89], [-1.66, -2.88, 13.89], [-1.66, -0.96, 15.84], [-3.32, -3.84, 15.84], [1.66, -2.88, 16.89], [-1.66, -2.88, 16.89], [-0.0, -1.92, 17.95], [-1.66, -4.79, 17.95], [-0.0, -1.92, 19.9], [1.66, -2.88, 19.9], [-1.66, -4.79, 19.9], [-1.66, -2.88, 19.9], [0.04, -1.9, 21.83], [-1.7, -4.8, 21.88], [1.62, -2.89, 22.88], [-1.62, -2.85, 22.95], [-1.66, -0.94, 23.89], [-3.33, -3.88, 24.06], [1.54, -2.82, 26.16], [-3.52, -3.93, 25.84], [-2.95, -1.71, 7.99], [-3.72, -0.23, 7.29], [1.62, -4.82, 9.85], [-3.28, -1.89, 9.77], [-0.04, -0.02, 10.81], [0.03, -5.73, 10.96], [-0.01, -3.84, 11.97], [-4.97, -0.95, 11.89], [-0.0, -3.84, 13.89], [0.0, 0.0, 13.89], [-4.98, -0.96, 13.89], [-3.32, 0.0, 13.89], [-0.0, -3.84, 15.84], [-4.98, -0.96, 15.84], [0.0, 0.0, 16.89], [-3.32, 0.0, 16.89], [1.66, -4.79, 17.95], [-3.32, -1.92, 17.95], [1.66, -4.79, 19.9], [0.0, 0.0, 19.9], [-3.32, -1.92, 19.9], [-3.32, 0.0, 19.9], [1.71, -4.76, 21.82], [-3.36, -1.95, 21.9], [-0.04, -0.03, 22.86], [0.05, -5.72, 22.88], [0.01, -3.84, 23.89], [-4.94, -0.91, 24.04], [-0.78, -0.67, 26.67], [-4.66, -0.91, 25.81], [-3.61, -3.94, 37.51], [1.61, -3.67, 35.56], [2.09, -5.04, 33.61], [-3.61, -3.94, 31.66], [1.61, -3.67, 29.71], [2.09, -5.04, 27.76], [-1.23, -3.12, 37.51], [-2.66, -2.84, 35.56], [-2.18, -4.21, 33.61], [-1.23, -3.12, 31.66], [-2.66, -2.84, 29.71], [-2.18, -4.21, 27.76], [-3.13, -1.48, 37.51], [-4.55, -1.2, 35.56], [-4.08, -2.57, 33.61], [-3.13, -1.48, 31.66], [-4.55, -1.2, 29.71], [-4.08, -2.57, 27.76], [1.14, -2.3, 37.51], [-0.28, -2.02, 35.56], [0.19, -3.39, 33.61], [1.14, -2.3, 31.66], [-0.28, -2.02, 29.71], [0.19, -3.39, 27.76], [-0.76, -0.65, 37.51], [-2.18, -0.38, 35.56], [-1.71, -1.75, 33.61], [-0.76, -0.65, 31.66], [-2.18, -0.38, 29.71], [-1.71, -1.75, 27.76], [0.66, -4.76, 37.51], [-0.76, -4.49, 35.56], [-3.61, -0.11, 33.61], [0.66, -4.76, 31.66], [-0.76, -4.49, 29.71], [-3.61, -0.11, 27.76], [-1.71, -5.58, 37.51], [-3.13, -5.31, 35.56], [-5.98, -0.93, 33.61], [-1.71, -5.58, 31.66], [-3.13, -5.31, 29.71], [-5.98, -0.93, 27.76]], "relaxed_positions_A": [[-1.29, -4.58, 7.99], [-2.06, -3.11, 7.29], [-0.04, -1.94, 9.85], [-1.62, -4.77, 9.77], [1.62, -2.9, 10.81], [-1.63, -2.86, 10.96], [-1.67, -0.96, 11.97], [-3.31, -3.83, 11.89], [-1.66, -0.96, 13.89], [1.66, -2.88, 13.89], [-3.32, -3.84, 13.89], [-1.66, -2.88, 13.89], [-1.66, -0.96, 15.84], [-3.32, -3.84, 15.84], [1.66, -2.88, 16.89], [-1.66, -2.88, 16.89], [0.0, -1.92, 17.95], [-1.66, -4.79, 17.95], [0.0, -1.92, 19.9], [1.66, -2.88, 19.9], [-1.66, -4.79, 19.9], [-1.66, -2.88, 19.9], [0.03, -1.9, 21.83], [-1.71, -4.8, 21.87], [1.62, -2.89, 22.88], [-1.62, -2.85, 22.96], [-1.67, -0.94, 23.89], [-3.34, -3.88, 24.06], [1.53, -2.82, 26.15], [-3.53, -3.93, 25.84], [-2.95, -1.71, 7.99], [-3.72, -0.23, 7.29], [1.62, -4.82, 9.85], [-3.28, -1.89, 9.77], [-0.04, -0.02, 10.81], [0.03, -5.73, 10.96], [-0.01, -3.84, 11.97], [-4.97, -0.95, 11.89], [0.0, -3.84, 13.89], [0.0, 0.0, 13.89], [-4.98, -0.96, 13.89], [-3.32, 0.0, 13.89], [0.0, -3.84, 15.84], [-4.98, -0.96, 15.84], [0.0, 0.0, 16.89], [-3.32, 0.0, 16.89], [1.66, -4.79, 17.95], [-3.32, -1.92, 17.95], [1.66, -4.79, 19.9], [0.0, 0.0, 19.9], [-3.32, -1.92, 19.9], [-3.32, 0.0, 19.9], [1.7, -4.76, 21.82], [-3.36, -1.95, 21.89], [-0.04, -0.03, 22.85], [0.04, -5.72, 22.88], [0.01, -3.84, 23.89], [-4.96, -0.91, 24.03], [-0.72, -0.65, 26.59], [-4.73, -0.92, 25.81], [-3.61, -3.94, 37.58], [1.61, -3.67, 35.63], [2.09, -5.04, 33.68], [-3.61, -3.94, 31.7], [1.6, -3.68, 29.72], [2.09, -5.09, 27.78], [-1.23, -3.12, 37.58], [-2.66, -2.85, 35.63], [-2.18, -4.22, 33.68], [-1.23, -3.12, 31.7], [-2.64, -2.84, 29.71], [-2.13, -4.18, 27.74], [-3.13, -1.48, 37.58], [-4.56, -1.2, 35.63], [-4.08, -2.57, 33.68], [-3.12, -1.49, 31.7], [-4.55, -1.19, 29.75], [-4.04, -2.53, 27.81], [1.14, -2.3, 37.58], [-0.29, -2.03, 35.63], [0.19, -3.4, 33.68], [1.13, -2.3, 31.7], [-0.29, -2.04, 29.71], [0.27, -3.44, 27.59], [-0.76, -0.66, 37.58], [-2.18, -0.38, 35.63], [-1.71, -1.75, 33.68], [-0.76, -0.66, 31.69], [-2.2, -0.39, 29.72], [-1.72, -1.79, 27.65], [0.66, -4.77, 37.58], [-0.76, -4.49, 35.63], [-3.61, -0.11, 33.68], [0.67, -4.77, 31.69], [-0.73, -4.46, 29.68], [-3.64, -0.09, 27.75], [-1.71, -5.59, 37.58], [-3.13, -5.31, 35.63], [-5.98, -0.93, 33.68], [-1.7, -5.58, 31.7], [-3.12, -5.29, 29.77], [-5.98, -0.87, 27.83]], "largest_force_eV_per_A": 0.059}, "notes_on_the_results": {"warnings": ["InGaO₃'s bare levels, and so the dipole, are those of its partly filled plane, and may be far from a real surface's. So may the line-up, where the crystals hardly bond.", "The crystals have begun to react or mix, and the values include that. These atoms have lost at least half of their shortest bonds to their own crystal, and are bonded to the other: 1 O of InGaO₃ (from Ga to Ni)."]}, "run_times": ["structure search with the learned potential PET-MAD and D3 (102 atoms): 310 s on 16 vCPUs (AMD EPYC).", "r²SCAN+rVV10 potentials and edges of a bulk crystal in our DFT code (10 atoms): 6 s on 16 vCPUs (AMD EPYC).", "HSE06 band edges of a bulk crystal in our DFT code (10 atoms): 8 s on 16 vCPUs (AMD EPYC).", "r²SCAN+rVV10 relaxation of a slab in our DFT code, 3 runs (42 to 102 atoms): 88 to 1,092 s each on 16 vCPUs (AMD EPYC).", "r²SCAN+rVV10 single point of a slab in our DFT code (102 atoms): 467 s on 60 vCPUs (AMD EPYC).", "r²SCAN+rVV10 single point of a slab in our DFT code, 2 runs (42 to 60 atoms): 59 to 525 s each on 16 vCPUs (AMD EPYC, Intel Xeon)."]}